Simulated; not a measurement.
{"material": "Pbcm CaNb₂O₄(010) on Ibam SiSe₂(100)", "family": "junctions of semiconductors and insulators", "design": {"substrate": "SiSe2", "film": "CaNb2O4", "fit": 1}, "method": "One abrupt interface between two stoichiometric slabs in vacuum, at 0 K, with the film strained to the substrate. Indices are on the axes of each space group's standard setting. Each crystal was relaxed beforehand in r²SCAN+rVV10 in VASP. The learned potential PET-MAD ranked its faces and endings, and with D3 chose the arrangement, and but for magnetic metals and some other magnets set the film's thinning and inner displacements and each slab's far face, which DFT holds as they are. r²SCAN+rVV10 in our DFT code (PAW, 480 eV, dipole correction) relaxed up to 6 Å on each side of the interface, and the same atoms of each slab alone, for up to three pairs of endings. The values are those of the pair with the highest work of separation less the cost of its two cuts, which is the potential's less what the bare slabs gain in DFT. Band edges are those of the unstrained bulk crystals in HSE06, plus any spin–orbit shift from r²SCAN in VASP, lined up by the atoms' potentials in each slab's middle, and followed to the interface along any field there.", "check_against_measurements": {"summary": "The valence offsets were compared with published measurements on 103 pairs, whatever face was measured, and the conduction offsets on 40, many of them derived from measured gaps. They were 0.91 and 0.93 eV off (root mean square). Half of the valence offsets were within 0.38 eV, but 19 missed by over 1 eV, and the worst by 3.9 eV. Sorted afterwards, those with a face that is said to be made neutral by a partly filled plane, or with a warning of a field, did no better than predicting no change, and those with a gap of over 6 eV were about 1.2 eV off. The work and the dipole are unchecked. About a fifth of the library was added after this comparison: most of its magnets, ordered alloys and semimetals, every crystal of over 24 atoms, and those with Pr, Nd or a noble gas.", "properties": {"valence offset": {"bar": "missed, with a mean error in a change of 0.92 eV, against a bar of 0.35 and 1.76 for predicting no change", "least_change_taken_as_resolved": "0.95 eV"}, "conduction offset": {"bar": "missed, with a mean error in a change of 0.70 eV, against a bar of 0.35 and 1.42 for predicting no change", "least_change_taken_as_resolved": "0.95 eV"}}}, "known_limit": "Our DFT code often warns that a k-mesh, which is shifted off Γ, lacks the crystal's symmetry. For 107 bulk crystals with that warning, the HSE06 gaps were within 0.1 eV of VASP's. Its effect on the slabs is untested.", "warnings": ["Only those faces of CaNb₂O₄ that have small cells were tried, so it may have one of lower energy.", "Nothing tests how far the two crystals would react in time, or whether this interface could be grown. Other faces, endings or oxygen contents can give very different values."], "caution": "Some of these results are doubtful; see the notes after them.", "substrate": {"formula": "SiSe2", "space_group": "Ibam", "lattice_lengths_A": [6.008, 9.642, 5.851], "face": "(100)", "cells_in_the_ending": 1, "outer_planes_before_relaxing": "Se₂, Si₂ at 1.3 Å, Se₂ at 2.6 Å", "on_the_relaxed_bare_face": "each element's outermost atom lies at a depth of 0.0 Å for Se and 1.3 Å for Si", "hse06_gap_eV": 2.66, "r2scan_rvv10_gap_without_spin_orbit_coupling_eV": 2.04, "spin_orbit_coupling_included": true, "bare_ionisation_energy_eV": 6.21, "bare_electron_affinity_eV": 3.55}, "film": {"formula": "CaNb2O4", "space_group": "Pbcm", "lattice_lengths_A": [5.048, 11.88, 5.831], "face": "(010)", "cells_in_the_ending": 1, "outer_planes_before_relaxing": "Ca, O₄ at 1.7 Å, Nb₄ at 3.0 Å (the cut goes through a plane of Ca₂, and leaves it partly filled, with Ca)", "on_the_relaxed_bare_face": "each element's outermost atom lies at a depth of 0.0 Å for Ca, 1.5 Å for O and 2.7 Å for Nb", "note": "The lattice lengths are the unstrained crystal's, and the bare levels the strained film's.", "hse06_gap_eV": 2.09, "r2scan_rvv10_gap_without_spin_orbit_coupling_eV": 1.5, "spin_orbit_coupling_included": true, "bare_ionisation_energy_eV": 2.29, "bare_electron_affinity_eV": 0.2}, "fit": "2 cells of CaNb₂O₄(010) on 1 of SiSe₂(100), with [001] along [001], in 56.4 Å² and 148 atoms; the film is strained by +0.3% and −4.5% in the plane and +0.9% along its normal", "values": {"valence_offset_eV": 2.53, "conduction_offset_eV": 1.96, "work_of_separation_J_per_m2": 0.48, "shortest_distance_across_A": 2.99, "interface_dipole_eV": -1.39, "alignment": "staggered (type II), with the lower conduction edge in SiSe₂ and the higher valence edge in CaNb₂O₄"}, "standard_errors": {"work_of_separation_J_per_m2": 0.01, "valence_offset_eV": 0.2, "conduction_offset_eV": 0.2, "interface_dipole_eV": 0.21, "shortest_distance_across_A": 0.01}, "definitions": {"valence_offset_eV": "The film's valence edge less the substrate's.", "conduction_offset_eV": "The film's conduction edge less the substrate's.", "work_of_separation_J_per_m2": "The energy to part the interface into two relaxed slabs, with the film still strained.", "shortest_distance_across_A": "The shortest distance between an atom of the substrate and one of the film.", "interface_dipole_eV": "How far joining raises the film's levels against the substrate's, from where a common vacuum level puts them.", "standard_errors": "Rough allowances for tied endings, a field in a slab, charge in r²SCAN's bands or a semimetal's gap on the k-mesh. They aren't statistical, and leave out the method's own error."}, "search": ["the learned potential PET-MAD, with D3's dispersion, relaxed 32 placings of 2 pairs of endings, and has a work of separation of 0.81 J/m² for this one", "SiSe₂ ends, before relaxing and in one cell of its face, in Se₂, Si₂ at 1.3 Å, Se₂ at 2.6 Å", "CaNb₂O₄ ends, before relaxing and in one cell of its face, in Ca, O₄ at 1.7 Å, Nb₄ at 3.0 Å (the cut goes through a plane of Ca₂, and leaves it partly filled, with Ca)"], "other_endings": ["in the same DFT with CaNb₂O₄ ending in Ca, O₄ at 1.6 Å, Nb₄ at 2.9 Å (the cut goes through a plane of Ca₂, and leaves it partly filled, with Ca), which ranks 0.02 J/m² behind: valence offset +2.51 eV, conduction offset +1.94 eV, dipole −1.51 eV and work of separation 0.45 J/m², with a bare ionisation energy of 2.19 eV for CaNb₂O₄ and Ca–Se nearest across (its joined cell's furthest atom, of Se, moved 0.34 Å; less sure, for charge in r²SCAN's own bands and states deep in a bare slab's gap)", "another pair of endings ties with the first, in this ranking or in the potential's alone, so its values could have come first"], "bonding": "shortest distance across 2.99 Å (Ca–Se, the film's atom first); contacts within 1.17 times their covalent radii and 0.7 Å of both atoms' shortest: Ca–Se 7.1 per nm² at 2.99–3.33 Å", "structure": {"cell_A": [[5.851, 0.0, 0.0], [0.0, 9.642, 0.0], [0.0, 0.0, 56.0]], "symbols": "Se Se Si Si Se Se Se Se Si Si Se Se Se Se Si Si Se Se Se Se Si Si Se Se Se Se Si Si Se Se Se Se Si Si Se Se Ca O O O O Nb Nb Nb Nb O O O O Ca Ca O O O O Nb Nb Nb Nb O O O O Ca Ca O O O O Nb Nb Nb Nb O O O O Ca Ca O O O O Nb Nb Nb Nb O O O O Ca Ca O O O O Nb Nb Nb Nb O O O O Ca Ca O O O O Nb Nb Nb Nb O O O O Ca Ca O O O O Nb Nb Nb Nb O O O O Ca Ca O O O O Nb Nb Nb Nb O O O O Ca", "substrate_atoms": 36, "positions_from_the_learned_potential_A": [[0.01, 3.61, 6.63], [2.93, 6.03, 6.65], [4.4, 4.81, 7.9], [1.47, 4.81, 7.91], [0.01, 6.03, 9.16], [2.94, 3.58, 9.15], [2.92, 8.45, 9.7], [5.85, 1.19, 9.7], [1.46, 0.0, 10.98], [4.39, 9.64, 10.99], [2.93, 1.2, 12.26], [0.0, 8.45, 12.26], [0.0, 3.62, 12.7], [2.93, 6.02, 12.7], [4.39, 4.82, 13.98], [1.46, 4.82, 13.98], [0.0, 6.02, 15.27], [2.93, 3.62, 15.27], [2.93, 8.45, 15.7], [0.0, 1.2, 15.7], [1.46, 0.0, 16.99], [4.39, 0.0, 16.99], [2.93, 1.2, 18.27], [0.0, 8.45, 18.27], [0.0, 3.62, 18.71], [2.93, 6.02, 18.71], [4.38, 4.8, 19.97], [1.47, 4.8, 19.97], [0.0, 5.94, 21.34], [2.93, 3.62, 21.29], [2.96, 8.51, 21.31], [0.03, 1.5, 21.67], [1.55, 0.07, 22.62], [4.36, 0.07, 22.63], [2.96, 1.09, 24.17], [0.03, 8.44, 23.9], [3.0, 4.6, 49.37], [4.41, 0.46, 47.77], [1.57, 0.46, 47.77], [0.06, 2.89, 47.77], [2.99, 2.93, 47.78], [0.06, 4.5, 46.54], [1.52, 2.11, 46.51], [4.46, 2.11, 46.51], [2.99, 4.5, 46.4], [0.06, 2.9, 45.22], [2.99, 2.87, 45.16], [4.49, 0.49, 45.13], [1.49, 0.49, 45.13], [2.99, 1.34, 43.54], [0.06, 4.37, 43.47], [4.42, 5.23, 41.85], [1.54, 5.23, 41.85], [0.06, 2.82, 41.83], [2.97, 2.82, 41.79], [0.05, 1.21, 40.54], [1.52, 3.6, 40.5], [4.44, 3.6, 40.51], [2.98, 1.21, 40.47], [0.05, 2.82, 39.22], [2.99, 2.82, 39.18], [4.47, 5.23, 39.16], [1.5, 5.23, 39.16], [2.99, 4.37, 37.55], [0.06, 1.34, 37.48], [4.44, 0.48, 35.86], [1.55, 0.48, 35.87], [0.07, 2.9, 35.84], [3.0, 2.9, 35.8], [0.07, 4.51, 34.55], [1.53, 2.11, 34.52], [4.46, 2.11, 34.51], [3.0, 4.51, 34.48], [0.08, 2.9, 33.23], [2.99, 2.9, 33.19], [4.48, 0.48, 33.16], [1.51, 0.48, 33.17], [2.99, 1.34, 31.56], [0.06, 4.37, 31.48], [4.41, 5.22, 29.89], [1.56, 5.22, 29.89], [0.06, 2.84, 29.86], [2.98, 2.81, 29.8], [0.06, 1.21, 28.62], [1.53, 3.6, 28.52], [4.43, 3.6, 28.52], [2.98, 1.21, 28.48], [0.06, 2.8, 27.25], [2.99, 2.83, 27.25], [4.49, 5.24, 27.24], [1.48, 5.24, 27.24], [0.05, 1.19, 25.7], [3.0, 9.42, 49.37], [4.41, 5.28, 47.77], [1.57, 5.28, 47.77], [0.06, 7.71, 47.77], [2.99, 7.75, 47.78], [0.06, 9.33, 46.54], [1.52, 6.93, 46.51], [4.46, 6.93, 46.51], [2.99, 9.32, 46.4], [0.06, 7.72, 45.22], [2.99, 7.69, 45.16], [4.49, 5.31, 45.13], [1.49, 5.31, 45.13], [2.99, 6.17, 43.54], [0.06, 9.19, 43.47], [4.42, 0.41, 41.85], [1.54, 0.41, 41.85], [0.06, 7.64, 41.83], [2.97, 7.64, 41.79], [0.05, 6.03, 40.54], [1.52, 8.42, 40.5], [4.44, 8.42, 40.51], [2.98, 6.03, 40.47], [0.05, 7.64, 39.22], [2.99, 7.64, 39.18], [4.47, 0.41, 39.16], [1.5, 0.41, 39.16], [2.99, 9.19, 37.55], [0.06, 6.16, 37.48], [4.44, 5.3, 35.86], [1.55, 5.3, 35.87], [0.07, 7.72, 35.84], [3.0, 7.72, 35.8], [0.07, 9.33, 34.55], [1.53, 6.93, 34.52], [4.46, 6.93, 34.51], [3.0, 9.33, 34.48], [0.08, 7.72, 33.23], [2.99, 7.72, 33.19], [4.48, 5.3, 33.16], [1.51, 5.3, 33.17], [2.99, 6.17, 31.56], [0.06, 9.19, 31.48], [4.41, 0.4, 29.89], [1.56, 0.4, 29.89], [0.06, 7.66, 29.86], [2.98, 7.63, 29.8], [0.06, 6.03, 28.62], [1.53, 8.42, 28.52], [4.44, 8.42, 28.52], [2.98, 6.03, 28.48], [0.06, 7.6, 27.25], [2.99, 7.65, 27.24], [4.5, 0.43, 27.25], [1.47, 0.43, 27.25], [0.06, 5.99, 25.69]], "relaxed_positions_A": [[0.01, 3.61, 6.63], [2.93, 6.03, 6.65], [4.4, 4.81, 7.9], [1.47, 4.81, 7.91], [0.01, 6.03, 9.16], [2.94, 3.58, 9.15], [2.92, 8.45, 9.7], [5.85, 1.19, 9.7], [1.46, 0.0, 10.98], [4.39, 9.64, 10.99], [2.93, 1.2, 12.26], [0.0, 8.45, 12.26], [0.0, 3.62, 12.7], [2.93, 6.02, 12.7], [4.39, 4.82, 13.98], [1.46, 4.82, 13.98], [0.0, 6.02, 15.27], [2.93, 3.62, 15.27], [2.93, 8.45, 15.7], [0.0, 1.2, 15.7], [1.46, 0.0, 16.99], [4.39, 0.0, 16.99], [2.93, 1.2, 18.27], [0.0, 8.45, 18.27], [0.0, 3.62, 18.71], [2.93, 6.02, 18.71], [4.39, 4.82, 19.99], [1.47, 4.81, 19.99], [0.0, 6.01, 21.28], [2.93, 3.62, 21.29], [2.95, 8.45, 21.38], [0.03, 1.43, 21.67], [1.55, 0.05, 22.71], [4.36, 0.04, 22.71], [2.96, 1.22, 24.17], [0.03, 8.39, 23.94], [2.99, 4.6, 49.39], [4.4, 0.46, 47.79], [1.57, 0.46, 47.79], [0.06, 2.89, 47.8], [2.99, 2.93, 47.8], [0.06, 4.51, 46.56], [1.51, 2.11, 46.53], [4.46, 2.11, 46.53], [2.99, 4.5, 46.43], [0.06, 2.9, 45.25], [2.99, 2.88, 45.19], [4.49, 0.49, 45.16], [1.48, 0.49, 45.16], [2.98, 1.35, 43.56], [0.06, 4.37, 43.49], [4.42, 5.23, 41.88], [1.54, 5.24, 41.88], [0.06, 2.82, 41.85], [2.97, 2.82, 41.82], [0.05, 1.21, 40.57], [1.52, 3.61, 40.53], [4.44, 3.61, 40.53], [2.97, 1.21, 40.5], [0.04, 2.82, 39.25], [2.98, 2.82, 39.21], [4.46, 5.23, 39.19], [1.5, 5.23, 39.18], [2.99, 4.37, 37.57], [0.06, 1.35, 37.5], [4.43, 0.48, 35.89], [1.55, 0.49, 35.89], [0.06, 2.9, 35.86], [3.0, 2.9, 35.82], [0.07, 4.51, 34.57], [1.53, 2.11, 34.54], [4.46, 2.11, 34.54], [3.0, 4.51, 34.5], [0.08, 2.9, 33.26], [2.99, 2.9, 33.22], [4.48, 0.48, 33.19], [1.51, 0.48, 33.19], [2.98, 1.35, 31.58], [0.06, 4.37, 31.51], [4.41, 5.22, 29.92], [1.56, 5.22, 29.92], [0.06, 2.85, 29.88], [2.98, 2.8, 29.83], [0.06, 1.21, 28.65], [1.53, 3.6, 28.55], [4.43, 3.6, 28.55], [2.98, 1.2, 28.51], [0.06, 2.79, 27.28], [2.98, 2.82, 27.29], [4.5, 5.24, 27.26], [1.46, 5.24, 27.26], [0.05, 1.18, 25.73], [2.99, 9.42, 49.39], [4.4, 5.28, 47.79], [1.57, 5.28, 47.79], [0.06, 7.71, 47.8], [2.99, 7.75, 47.8], [0.06, 9.33, 46.56], [1.51, 6.93, 46.53], [4.46, 6.93, 46.53], [2.99, 9.33, 46.43], [0.06, 7.73, 45.25], [2.99, 7.7, 45.19], [4.49, 5.32, 45.16], [1.48, 5.31, 45.16], [2.98, 6.17, 43.56], [0.06, 9.19, 43.49], [4.42, 0.41, 41.88], [1.54, 0.42, 41.88], [0.06, 7.64, 41.85], [2.97, 7.64, 41.82], [0.05, 6.03, 40.57], [1.52, 8.43, 40.53], [4.44, 8.43, 40.53], [2.97, 6.03, 40.5], [0.04, 7.64, 39.25], [2.98, 7.64, 39.21], [4.46, 0.41, 39.19], [1.5, 0.41, 39.18], [2.99, 9.19, 37.57], [0.06, 6.17, 37.5], [4.43, 5.3, 35.89], [1.55, 5.31, 35.89], [0.06, 7.72, 35.86], [3.0, 7.72, 35.82], [0.07, 9.33, 34.57], [1.53, 6.93, 34.54], [4.46, 6.93, 34.54], [3.0, 9.33, 34.5], [0.08, 7.72, 33.26], [2.99, 7.72, 33.22], [4.48, 5.3, 33.19], [1.51, 5.3, 33.19], [2.98, 6.17, 31.58], [0.06, 9.19, 31.51], [4.41, 0.4, 29.92], [1.55, 0.4, 29.93], [0.06, 7.66, 29.88], [2.98, 7.62, 29.83], [0.06, 6.03, 28.65], [1.53, 8.42, 28.55], [4.43, 8.42, 28.55], [2.98, 6.02, 28.51], [0.06, 7.6, 27.29], [2.98, 7.65, 27.29], [4.51, 0.42, 27.28], [1.46, 0.42, 27.28], [0.06, 6.01, 25.74]], "largest_force_eV_per_A": 0.029}, "notes_on_the_results": {"warnings": ["Alone, the slab of CaNb₂O₄ has states deep in its gap, as a face that isn't fully reconstructed does. Its bare levels, the dipole and the work may therefore be far from a real surface's, and so may the line-up where the crystals hardly bond.", "In r²SCAN's narrower gaps the two crystals' bands overlap, so charge that passes between them may make the offsets too small."]}, "run_times": ["structure search with the learned potential PET-MAD and D3 (148 atoms): 499 s on 16 vCPUs (AMD EPYC).", "r²SCAN+rVV10 potentials and edges of a bulk crystal in our DFT code, 2 runs (6 to 28 atoms): 6 to 12 s each on 16 vCPUs (AMD EPYC, Intel Xeon).", "HSE06 band edges of a bulk crystal in our DFT code (6 atoms): 11 s on 16 vCPUs (AMD EPYC).", "HSE06 band edges of a bulk crystal in our DFT code (28 atoms): 9 s on 60 vCPUs (AMD EPYC).", "r²SCAN+rVV10 relaxation of a slab in our DFT code, 4 runs (112 to 148 atoms): 980 to 4,710 s each on 16 vCPUs (Intel Xeon).", "r²SCAN+rVV10 single point of a slab in our DFT code, 4 runs (112 to 148 atoms): 331 to 1,176 s each on 16 vCPUs (Intel Xeon).", "r²SCAN+rVV10 relaxation of a slab in our DFT code (36 atoms): 36 s on 16 vCPUs (Intel Xeon).", "r²SCAN+rVV10 single point of a slab in our DFT code (36 atoms): 36 s on 16 vCPUs (Intel Xeon)."]}